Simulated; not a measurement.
{"formula": "La2Pt9Zn", "space_group": "Cmmm", "property": "plasma frequency and Fermi velocity", "method": {"name": "r²SCAN", "program": "The DFT code and BoltzTraP2 26.3.1", "known_error": "In our tests on 28 metals, its plasma frequencies missed the measured ones by 13% in the median and were mostly too high, most of all in the magnets Fe and FeSn, at 1.7 and 2.6 times the measured."}, "notes": ["BoltzTraP2 interpolated the bands from 1099 irreducible k-points. The sums over the Fermi surface are at 300 K, without spin–orbit coupling. The plasma frequency is Drude's, unscreened. All electrons are taken to have one mean free path λ, which isn't calculated. Correlations that make electrons heavier are left out."], "structure": {"cell": {"a": 5.464, "b": 9.195, "c": 8.85}, "sites": [["La", "4k", 0, 0, 0.2393], ["Pt", "2b", 0.5, 0, 0], ["Pt", "4e", 0.25, 0.25, 0], ["Pt", "4f", 0.25, 0.25, 0.5], ["Pt", "8n", 0, 0.3338, 0.2541], ["Zn", "2c", 0.5, 0, 0.5]], "relaxed_in": "r²SCAN", "starting_structure": "a guess, made by putting other elements into another crystal's structure, and relaxing or resizing it with learned potentials"}, "values": {"plasma_frequency_eV": 3.53, "rms_fermi_velocity_1e5_m_per_s": 4.65, "resistivity_times_mean_free_path_1e-16_ohm_m2": 19.1, "lowest_plasma_frequency_eV": 3.31, "highest_plasma_frequency_eV": 3.65, "resistivity_times_mean_free_path_along_best_axis_1e-16_ohm_m2": 17.8, "resistivity_times_mean_free_path_along_worst_axis_1e-16_ohm_m2": 21.8}, "ground_state": {"method": "r²SCAN", "program": "dft", "energy_above_hull_meV_per_atom": 0, "magnetic_order": "none"}, "notes_on_the_results": {"notes": ["The plasma frequency is 3.65 eV along a, 3.63 along c and 3.31 along b, with a root mean square of 3.53. On their own k-mesh, these sums have 0.41 states per eV and atom at the Fermi level.", "The resistivity times λ is 17.8 × 10⁻¹⁶ Ω m² along a, 18.3 along c and 21.8 along b, with a harmonic mean of 19.1."]}, "run_times": {"this_property": ["r²SCAN single point with band energies, 8 runs (12 atoms, 180 k-points): from 22 s (bands at 78 k-points) to 85 s (bands at 550 k-points) on 16 vCPUs (Intel Xeon), summing to 6.6 min.", "BoltzTraP2, band interpolation and Boltzmann transport, 4 runs (12 atoms, 8 bands): from 4 s (78 irreducible k-points) to 10 s (1,099 irreducible k-points) on 4 vCPUs (Intel Xeon), summing to 25 s.", "Together these used 1.8 vCPU-hours."]}}